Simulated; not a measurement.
{"series": "Covers on the 0.84 nm (10-10) film of MoP (WC type) whose faces are the two unlike sides of one cut, with the upper ending in P", "what_changes": "the element on its upper face, at 9.7 atoms per nm²", "about": "These values are gathered from the members' own records, and the series may have further members that aren't given here. A pair of members is compared in the methods that have both. The methods disagree on it if two put it in opposite orders, each by more than any stated margin, and it's otherwise too close to tell if one is within that margin. Signs are counted likewise. A percentage is null where the mean size is within the margin. Agreement between methods doesn't show that they're right.", "quantities": [{"quantity": "the change in the ballistic conductance along [0001], in % of the bare film's", "methods_and_checks": ["Plane-wave DFT in VASP, for perfect, free-standing cuts through the crystal, relaxed in r²SCAN, and scaled to each other method's lattice. The cover has one atom in each repeat of the bare film, or 9.7 per nm². It's perfectly ordered, so it changes the bands but scatters nothing. Its atoms lie 3.2 Å apart, in rows that are 3.2 Å apart and run at 0° to [0001] and 90° to [1-210]. PBEsol+SOC has spin–orbit coupling. Sizes are nominal. The ballistic conductance counts the open channels at 300 K, and isn't a resistivity. It hasn't been checked against measurements."], "members": [{"member": "Cl", "note": "Cl atoms this close in their rows probably repel one another, so they bind more weakly than in a sparser cover, and their overlap may be much of the change in conductance.", "r²SCAN": -10.0, "PBEsol": -10.0, "RPBE": -10.0, "PBEsol+SOC": -9.0}, {"member": "F", "r²SCAN": -3.0, "PBEsol": -4.0, "RPBE": -3.0, "PBEsol+SOC": -3.0}, {"member": "H", "r²SCAN": -10.0, "PBEsol": -9.0, "RPBE": -9.0, "PBEsol+SOC": -9.0}, {"member": "N", "note": "In r²SCAN the cover is unstable to its molecules at this coverage.", "r²SCAN": -22.0, "PBEsol": -22.0, "RPBE": -21.0, "PBEsol+SOC": -22.0}, {"member": "O", "note": "In RPBE the conductance changes by over half within 0.1 eV of the chemical potential, so a small error in the levels would move it much.", "r²SCAN": -52.0, "PBEsol": -50.0, "RPBE": -51.0, "PBEsol+SOC": -49.0}], "agreement": {"margin": 3.0, "all methods": {"on_each_member's_sign": {"agree": 4, "disagree": 0, "too_close_to_tell": 1}, "on_each_pair's_order": {"agree": 9, "disagree": 0, "too_close_to_tell": 1}}, "PBEsol against r²SCAN": {"on_each_member's_sign": {"agree": 4, "disagree": 0, "too_close_to_tell": 1}, "on_each_pair's_order": {"agree": 9, "disagree": 0, "too_close_to_tell": 1}, "mean_difference": 0.4, "mean_absolute_difference_as_percent_of_the_mean_size": 4.1, "mean_absolute_difference_in_changes_between_members_as_percent_of_their_mean_size": 6.4}, "RPBE against r²SCAN": {"on_each_member's_sign": {"agree": 4, "disagree": 0, "too_close_to_tell": 1}, "on_each_pair's_order": {"agree": 9, "disagree": 0, "too_close_to_tell": 1}, "mean_difference": 0.6, "mean_absolute_difference_as_percent_of_the_mean_size": 3.1, "mean_absolute_difference_in_changes_between_members_as_percent_of_their_mean_size": 2.7}, "PBEsol+SOC against r²SCAN": {"on_each_member's_sign": {"agree": 4, "disagree": 0, "too_close_to_tell": 1}, "on_each_pair's_order": {"agree": 9, "disagree": 0, "too_close_to_tell": 1}, "mean_difference": 1.0, "mean_absolute_difference_as_percent_of_the_mean_size": 5.2, "mean_absolute_difference_in_changes_between_members_as_percent_of_their_mean_size": 6.4}}}, {"quantity": "the change in the ballistic conductance along [1-210], in % of the bare film's", "methods_and_checks": ["Plane-wave DFT in VASP, for perfect, free-standing cuts through the crystal, relaxed in r²SCAN, and scaled to each other method's lattice. The cover has one atom in each repeat of the bare film, or 9.7 per nm². It's perfectly ordered, so it changes the bands but scatters nothing. Its atoms lie 3.2 Å apart, in rows that are 3.2 Å apart and run at 0° to [0001] and 90° to [1-210]. PBEsol+SOC has spin–orbit coupling. Sizes are nominal. The ballistic conductance counts the open channels at 300 K, and isn't a resistivity. It hasn't been checked against measurements."], "members": [{"member": "Cl", "note": "Cl atoms this close in their rows probably repel one another, so they bind more weakly than in a sparser cover, and their overlap may be much of the change in conductance.", "r²SCAN": -7.0, "PBEsol": -4.0, "RPBE": -3.0, "PBEsol+SOC": -4.0}, {"member": "F", "r²SCAN": -5.0, "PBEsol": -3.0, "RPBE": -2.0, "PBEsol+SOC": -2.0}, {"member": "H", "r²SCAN": -16.0, "PBEsol": -13.0, "RPBE": -12.0, "PBEsol+SOC": -13.0}, {"member": "N", "note": "In r²SCAN the cover is unstable to its molecules at this coverage.", "r²SCAN": -32.0, "PBEsol": -30.0, "RPBE": -31.0, "PBEsol+SOC": -30.0}, {"member": "O", "note": "In RPBE the conductance changes by over half within 0.1 eV of the chemical potential, so a small error in the levels would move it much.", "r²SCAN": -28.0, "PBEsol": -26.0, "RPBE": -26.0, "PBEsol+SOC": -26.0}], "agreement": {"margin": 3.0, "all methods": {"on_each_member's_sign": {"agree": 3, "disagree": 0, "too_close_to_tell": 2}, "on_each_pair's_order": {"agree": 9, "disagree": 0, "too_close_to_tell": 1}}, "PBEsol against r²SCAN": {"on_each_member's_sign": {"agree": 4, "disagree": 0, "too_close_to_tell": 1}, "on_each_pair's_order": {"agree": 9, "disagree": 0, "too_close_to_tell": 1}, "mean_difference": 2.4, "mean_absolute_difference_as_percent_of_the_mean_size": 13.6, "mean_absolute_difference_in_changes_between_members_as_percent_of_their_mean_size": 4.0}, "RPBE against r²SCAN": {"on_each_member's_sign": {"agree": 3, "disagree": 0, "too_close_to_tell": 2}, "on_each_pair's_order": {"agree": 9, "disagree": 0, "too_close_to_tell": 1}, "mean_difference": 2.8, "mean_absolute_difference_as_percent_of_the_mean_size": 15.9, "mean_absolute_difference_in_changes_between_members_as_percent_of_their_mean_size": 10.7}, "PBEsol+SOC against r²SCAN": {"on_each_member's_sign": {"agree": 4, "disagree": 0, "too_close_to_tell": 1}, "on_each_pair's_order": {"agree": 9, "disagree": 0, "too_close_to_tell": 1}, "mean_difference": 2.6, "mean_absolute_difference_as_percent_of_the_mean_size": 14.8, "mean_absolute_difference_in_changes_between_members_as_percent_of_their_mean_size": 4.0}}}]}